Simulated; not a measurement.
{"property": "nucleation of a metal on a surface: a small cluster, flat against heaped", "metal": "Re", "atoms": 5, "substrate": "α-cristobalite SiO₂(101) with 2.4 OSiMe₃ and 2.4 OH per nm²", "series": ["Re clusters on α-cristobalite SiO₂(101) with 2.4 OSiMe₃ and 2.4 OH per nm², by the number of atoms", "Clusters of 5 atoms on α-cristobalite SiO₂(101) with 2.4 OSiMe₃ and 2.4 OH per nm², by the metal", "Clusters of 5 Re atoms, by the substrate"], "slab": "The slab was cut from the bulk crystal, with two sheets of tetrahedra. Its lowest layers are held at the bulk's places, and their cut bonds are capped with H. Its top was annealed with the learned potential PET-MAD-S 1.6, and r²SCAN+rVV10 then chose among several forms. SiMe₃ took the place of H in half of the silanols. Its cell has 160 atoms. The groups are crowded, and this is one of several ways to place them.", "method": "Plane-wave PAW DFT, with a dipole correction, a 2×2 k-mesh and 0.03 eV of Gaussian smearing, from which the energies are extrapolated to none. r²SCAN+rVV10 (cutoff 570 eV) chose the structures. PBEsol (510 eV) and rev-vdW-DF2 (510 eV) relaxed those again wherever they give a value, with no wider search. All are on r²SCAN+rVV10's lattice. In the DFT code each final energy had a search for lower electronic states with collinear spins, which doesn't try every magnetic order. There is no spin–orbit, zero-point or thermal term, and no vibrations were calculated. The free atom is in each method's lowest state, which needn't be the real atom's.", "search": "The learned potentials PET-MAD-S v1.6.0 and PET-OMat-S v1.0.0 (with D3) and a third one relaxed 622 random, grown and altered starts, some of them as deep as the lone adatom, and any that split or came within 4.3 Å of its periodic image was dropped. r²SCAN+rVV10 at 450 eV on a 1×1 k-mesh shifted off Γ began to relax 36 of their low structures, and went on with 16, of which 5 had the full settings. A potential also chose some of the relaxations' steps, but every structure here ends on DFT's own forces (at most 0.06 eV/Å, or 0.08 in the other relaxed methods).", "definitions": "A cluster is heaped if an atom sits on top of others, or stands over 1.2 Å above one and clearly further from the slab, so an upright one counts. Any other is called flat, and can be tilted, puckered or even three-dimensional. Either may be a saddle. One under which a bond of the slab has parted counts apart, as reacted. Reactions, alloying and defects weren't searched for. But for their difference, the energies are of the lower of flat and heaped, and a positive binding is a gain.", "known_errors": "This method missed our own marks against measurements. In r²SCAN+rVV10, dimers' binding on metals had a median error of 47% (0.09 eV; always guessing the measured median gives 34%), too strong in 6 of 14, with the right sign in 10 of 11 changes over 0.1 eV. Lone atoms' binding, nearly all on metals, had a median error of 26% (0.53 eV; always guessing the measured median gives 15%), too strong in 21 of 26, with the right sign in 48 of 62 changes over 0.1 eV. Whether the flat cluster of six is the lower gave the observed wetting in 50 of 59 pairs, and wrongly said 'wets' in 9 and 'does not wet' in 0, while guessing that metals alone are wetted gets 50. No nitride, silica or passivated face was among these. A search of twice the effort from another seed, on 25 random pairs of this sort, ended over 0.1 eV lower for 8 of 129 structures and as much higher for 1 (by at most 1.2 eV, or 11% of that one's binding against free atoms). It found 6 forms that the first hadn't, and missed 3. With a denser mesh (and a metal one layer thicker) or a wider sheet, the binding per atom of 12 clusters of four against free atoms moved by at most 0.09 eV (2%). Heaped less flat moved by at most 0.11 eV (10% of its mean size), but for one case whose new search missed the lowest heap, by 2.0 eV.", "doubts": ["Some of these results are doubtful; see the notes after them."], "note": "Its flat form's atoms differ in height by 1.1 Å, so that form isn't a level layer.", "energies_eV": {"heaped less flat, for the whole cluster (positive if flat is lower)": {"r²SCAN+rVV10": -3.22, "rev-vdW-DF2": -3.08}, "binding per atom, against lone adatoms": {"r²SCAN+rVV10": 3.45, "rev-vdW-DF2": 3.91}, "binding of the last atom, against a lone adatom": {"r²SCAN+rVV10": 4.6, "rev-vdW-DF2": 5.19}, "energy per atom over the bulk metal": {"r²SCAN+rVV10": 4.06, "rev-vdW-DF2": 3.9}, "binding per atom, against free atoms": {"r²SCAN+rVV10": 3.9, "rev-vdW-DF2": 4.18}, "binding against two clusters, of 3 and 2 atoms": {"r²SCAN+rVV10": 6.14}}, "agreement_on_the_sign": {"heaped less flat, for the whole cluster (positive if flat is lower)": "all 2 methods agree", "binding per atom, against lone adatoms": "all 2 methods agree"}, "changes_of_form": ["In PBEsol the heaped cluster reacted with the surface.", "Of the flat structures that r²SCAN+rVV10 followed, 4 reacted with the surface and 4 became heaped. So the one that is given may be barely stable, or a saddle."], "reacted_over_the_lowest_intact_in_r²SCAN+rVV10_eV": -3.49, "structures_in_r²SCAN+rVV10": {"surface_cell_ang": [[12.86, 0.0], [-2.05, 12.69]], "flat": {"shape": "planar", "raised_atoms": 0, "distances_between_neighbours_ang": [2.25, 2.26, 2.27, 2.34, 2.35, 2.83], "each_atom's_nearest_in_the_slab_ang": ["H 3.32", "H 2.07, C 2.47", "H 2.04, H 2.23, C 2.52", "H 3.02, H 3.42", "H 2.94"], "heights_over_the_clean_slab's_highest_atom_but_H_ang": [1.12, 1.36, 1.46, 1.28, 2.27], "largest_move_of_a_slab_atom_but_H_ang": 0.21, "bader_charge_e": 0.05, "atoms'_Hirshfeld_moments_muB": [0.2, 1.0, 1.1, -0.2, -3.1], "moment_of_the_cell_muB": -1.0, "highest_filled_and_lowest_empty_level_on_the_mesh_from_the_vacuum_eV": [-3.89, -3.12], "binding_within_the_cluster_lifted_off_and_frozen_eV": 14.96, "binding_of_that_frozen_cluster_to_the_slab_eV": 1.32, "distance_to_its_periodic_image_ang": 8.9, "atoms_from_its_middle_ang": ["Re -1.46 1.46 -0.38", "Re -1.76 -0.77 -0.14", "Re 0.74 1.82 -0.04", "Re 0.56 -0.52 -0.22", "Re 1.92 -2.00 0.77"], "nearest_slab_atoms_ang": ["H 1.72 2.32 -1.75", "H -2.88 -1.25 -1.81", "H 1.81 3.72 -0.51", "H -3.53 -2.41 -0.54", "C -3.07 -2.33 -1.53", "C 2.17 3.32 -1.48", "H -2.16 -2.93 -1.60", "H 2.18 -3.46 -1.76", "H -0.13 -2.06 -2.72", "H 3.24 3.16 -1.41", "H -0.73 3.84 -2.58"]}, "heaped": {"shape": "three-dimensional", "raised_atoms": 1, "distances_between_neighbours_ang": [2.26, 2.28, 2.32, 2.34, 2.39, 2.4, 2.66, 2.7, 3.26, 3.29], "each_atom's_nearest_in_the_slab_ang": ["H 2.06, H 2.28, C 2.55", "H 1.96, H 2.21, C 2.58, C 2.87", "H 3.19, H 3.34", "O 2.25", "H 2.19, H 2.27, C 2.48"], "heights_over_the_clean_slab's_highest_atom_but_H_ang": [-0.26, -0.44, 1.31, -1.9, -0.4], "largest_move_of_a_slab_atom_but_H_ang": 0.67, "bader_charge_e": 0.24, "atoms'_Hirshfeld_moments_muB": [0.1, -0.9, 0.1, 0.0, -0.2], "moment_of_the_cell_muB": -1.0, "highest_filled_and_lowest_empty_level_on_the_mesh_from_the_vacuum_eV": [-3.1, -2.53], "binding_within_the_cluster_lifted_off_and_frozen_eV": 16.63, "binding_of_that_frozen_cluster_to_the_slab_eV": 2.86, "distance_to_its_periodic_image_ang": 9.6, "atoms_from_its_middle_ang": ["Re 1.67 0.38 0.08", "Re -0.19 -1.52 -0.11", "Re 0.05 0.01 1.65", "Re 0.06 0.73 -1.56", "Re -1.59 0.41 -0.06"], "nearest_slab_atoms_ang": ["H -1.53 -2.62 0.81", "H 2.63 2.00 0.91", "H -3.72 -0.13 -0.07", "H 1.48 -2.83 -0.72", "O -0.24 2.44 -3.00", "H -3.36 1.27 -1.19", "H 3.67 1.31 -0.47", "C -4.01 0.89 -0.37", "H -0.60 -4.03 0.00", "C 3.48 2.17 0.19", "C -1.57 -3.66 0.32", "H 0.22 -3.46 -1.90", "H -3.97 1.57 0.49", "H 2.55 -0.38 -2.40", "H -0.74 3.18 -2.65", "H 0.66 3.25 -0.48", "O 0.38 0.47 -4.40", "C 1.26 -3.53 -1.56", "Si -0.36 1.90 -4.56", "H 4.36 2.27 0.82"]}, "reacted": {"shape": "planar", "distances_between_neighbours_ang": [2.24, 2.26, 2.27, 2.28, 2.33], "each_atom's_nearest_in_the_slab_ang": ["H 1.65", "H 1.68, C 2.08", "H 1.79, O 1.94", "H 1.87, C 2.11, O 2.19", "H 2.19, H 2.41, C 2.53"], "heights_over_the_clean_slab's_highest_atom_but_H_ang": [-0.75, 0.28, -1.8, -1.69, -0.54], "slab_bonds_parted": {"C–H": 2, "H–O": 1}, "largest_move_of_a_slab_atom_but_H_ang": 2.21, "bader_charge_e": 2.34, "atoms'_Hirshfeld_moments_muB": [0.7, 0.0, 0.2, 0.2, -0.3], "moment_of_the_cell_muB": 1.0, "highest_filled_and_lowest_empty_level_on_the_mesh_from_the_vacuum_eV": [-3.91, -3.19], "distance_to_its_periodic_image_ang": 9.4, "atoms_from_its_middle_ang": ["Re 0.88 -1.70 0.15", "Re -1.05 -1.06 1.18", "Re 1.77 0.09 -0.90", "Re 0.09 1.70 -0.79", "Re -1.69 0.97 0.36"], "nearest_slab_atoms_ang": ["H 0.19 -2.44 -1.16", "H -0.43 -0.69 2.69", "H 1.31 1.11 0.50", "O 2.85 -0.40 -2.44", "C -2.50 -2.55 1.07", "C 0.69 3.61 -0.13", "O -0.72 2.71 -2.55", "H -3.63 0.60 -0.60", "H 2.39 -3.34 0.41", "H -3.94 1.64 0.88", "C -4.09 1.54 -0.21", "H -1.99 -3.38 1.59", "H -3.26 -2.16 1.77", "H 0.05 4.36 -0.62", "H 0.51 3.70 0.95", "H -3.68 2.41 -0.74", "H 2.36 -3.37 -1.39", "H -0.89 3.66 -2.43", "C 2.48 -3.98 -0.50", "H -0.69 -4.54 0.75", "H 3.43 2.24 1.03", "Si 2.48 4.00 -0.42", "O 0.03 0.70 -3.98"]}}, "lone_adatom": {"binding_against_the_free_atom_eV": {"r²SCAN+rVV10": 0.44, "PBEsol": 0.25, "rev-vdW-DF2": 0.27}, "in_r²SCAN+rVV10": {"each_atom's_nearest_in_the_slab_ang": ["H 2.52, O 2.79, H 2.88, O 3.06"], "heights_over_the_clean_slab's_highest_atom_but_H_ang": [-1.72], "largest_move_of_a_slab_atom_but_H_ang": 0.15, "bader_charge_e": 0.16, "atoms'_Hirshfeld_moments_muB": [4.8], "moment_of_the_cell_muB": 5.0, "highest_filled_and_lowest_empty_level_on_the_mesh_from_the_vacuum_eV": [-4.05, -2.2]}}, "free_atom's_unpaired_electrons": {"r²SCAN+rVV10": 5.0, "PBEsol": 5.0, "rev-vdW-DF2": 5.0, "HSE06+D3(BJ)": 5.0}, "bulk_metal_cohesive_energy_eV": {"r²SCAN+rVV10": 7.96, "PBEsol": 8.79, "rev-vdW-DF2": 8.08}, "clean_slab_in_r²SCAN+rVV10": {"band_edges_from_the_vacuum_on_a_2x2_mesh_through_Gamma_eV": [-6.86, -0.93]}, "other_runs": "Those of the lone adatom, the clean slab and the other references are in this pair's record of two atoms, and each smaller cluster's in its own.", "notes_on_the_results": {"doubts": ["The lone adatom lies 1.7 Å below the slab's highest atom but H, and so in the surface or a hollow of it.", "Under the flat cluster of 4, a slab atom over 4.5 Å away moved by 2.3 Å, so its energy may include a change of the surface itself.", "Under the heaped cluster of 4, a slab atom over 4.5 Å away moved by 1.2 Å, so its energy may include a change of the surface itself.", "An atom of the heaped cluster of 4 lies 2.5 Å below the slab's highest atom but H, and so in the surface or a hollow of it.", "Under the heaped cluster, a slab atom over 4.5 Å away moved by 0.5 Å, so its energy may include a change of the surface itself.", "An atom of the heaped cluster lies 1.9 Å below the slab's highest atom but H, and so in the surface or a hollow of it.", "The flat cluster rests on top of the surface's caps, 3.0 Å higher than the foot of the heaped one, which reaches between them, so heaped less flat isn't a preference of shape. Starts at the lone adatom's depth left no lower intact flat one, though a flat one between them may have been missed.", "With 1, 2, 3, 4 and 5 Re a reacted structure lies lower in r²SCAN+rVV10, so the intact ones that the energies use are only metastable.", "The program questioned the state or energy of the flat cluster of 4 in HSE06+D3(BJ) (misaligned_moment)."]}, "run_times": ["relaxations with a learned potential, and not DFT, 5 runs (165 atoms): 1 to 49 s each on one shared H100.", "search for a cluster's structures on the learned potential PET-MAD-S v1.6.0 (165 atoms): 2,019 s on 8 vCPUs (AMD EPYC).", "search for a cluster's structures on the learned potential PET-OMat-S v1.0.0 (165 atoms): 2,930 s on 8 vCPUs (AMD EPYC).", "r²SCAN+rVV10 points of a first look at a cluster, in the DFT code, 8 runs (165 atoms): 19 to 27 s each on one H100.", "r²SCAN+rVV10 points of a first look at a cluster (first steps chosen on PET-MAD-S v1.6.0, corrected to them), in the DFT code, 15 runs (165 atoms): 31 to 58 s each on one H100.", "r²SCAN+rVV10 points of a first look at a cluster (first steps chosen on PET-OMat-S v1.0.0, corrected to them), in the DFT code, 13 runs (165 atoms): 33 to 44 s each on one H100.", "r²SCAN+rVV10 points that relax a cluster, in the DFT code, 6 runs (165 atoms): 20 to 38 s each on one H100.", "r²SCAN+rVV10 points that relax a cluster (first steps chosen on PET-OMat-S v1.0.0, corrected to them), in the DFT code, 5 runs (165 atoms): 35 to 96 s each on one H100.", "r²SCAN+rVV10 points that relax a cluster, with the search for lower states, in the DFT code, 4 runs (165 atoms): 40 to 181 s each on one H100.", "search for a cluster's structures at the lone adatom's depth, on the learned potential PET-MAD-S v1.6.0, 3 runs (165 atoms): 610 to 993 s each on 16 vCPUs (AMD EPYC, Intel Xeon).", "search for a cluster's structures at the lone adatom's depth, on the learned potential PET-OMat-S v1.0.0, 3 runs (165 atoms): 440 to 864 s each on 16 vCPUs (AMD EPYC, Intel Xeon).", "r²SCAN+rVV10 points that relax a cluster (first steps chosen on PET-MAD-S v1.6.0, corrected to them), in the DFT code, 5 runs (165 atoms): 62 to 121 s each on one H100.", "r²SCAN+rVV10 points that relax a cluster, with the search for lower states (first steps chosen on PET-OMat-S v1.0.0, corrected to them), in the DFT code (165 atoms): 53 s on one H100.", "PBEsol points that relax a cluster, with the search for lower states, in the DFT code, 3 runs (165 atoms): 57 to 77 s each on one H100.", "rev-vdW-DF2 points that relax a cluster, with the search for lower states, in the DFT code, 2 runs (165 atoms): 57 to 58 s each on one H100.", "r²SCAN+rVV10 single points of a cluster lifted off its slab, with the search for lower states, in the DFT code, 2 runs (5 atoms): 18 to 29 s each on one H100."]}